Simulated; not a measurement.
{"formula": "Ra2LuBiO6", "space_group": "Fm-3m", "property": "band gap", "method": {"name": "HSE06, without phonons or spin–orbit coupling, but for the values that name the coupling", "program": "dft", "known_error": "In our tests on 150 semiconductors to which it gave 1 to 4 eV, HSE06 missed the measured gap by 0.3 eV on average, and was up to about 1 eV too narrow in ionic ones."}, "notes": ["HSE06's band edges were sought on its k-mesh, at points where the ground state's bands lie at or near their edges, and where its own levels pointed to a narrower gap. So a place that symmetry doesn't fix is usually taken from those bands, and is only rough.", "The change that spin–orbit coupling makes to the gap is from HSE06 made self-consistent with it.", "Coordinates of k are in the reciprocal axes of the conventional cell.", "The remaining notes are on the crystal's structure and ground state.", "Nearly all the compounds of Ra from which the hull is built are copies of like elements' compounds, so a missing competing phase is likelier than usual."], "values": {"band_gap_eV": 3.11, "gap_type": "indirect, but nearly direct", "valence_top_at": "near k = (0.43, 0.43, 0.05)", "conduction_bottom_at": "Γ", "least_direct_gap_eV": 3.14, "least_direct_gap_at": "Γ", "band_gap_with_spin_orbit_eV": 3.08, "gap_type_with_spin_orbit": "indirect", "least_direct_gap_with_spin_orbit_eV": 3.18}, "structure": {"cell": {"a": 8.616}, "sites": [["Ra", "8c", 0.25, 0.25, 0.25], ["Lu", "4a", 0, 0, 0], ["Bi", "4b", 0.5, 0.5, 0.5], ["O", "24e", 0.2549, 0, 0]], "relaxed_in": "r²SCAN", "starting_structure": "a guess, made by putting other elements into another crystal's structure, with its cell estimated from like compounds, by learned potentials and a fit to DFT's volumes"}, "ground_state": {"method": "r²SCAN", "program": "dft", "energy_above_hull_meV_per_atom": 0, "band_gap_eV": 2.07, "band_gap_with_spin_orbit_eV": 2.0, "magnetic_order": "none"}, "run_times": {"this_property": ["HSE06 single point with band energies, 2 runs (10 atoms): 6 s (3×3×3 k-mesh, bands at 2 k-points) and 8 s (4×4×4 k-mesh, bands at 1 k-point) on 16 vCPUs (AMD EPYC).", "HSE06+SOC single point with band energies (10 atoms, 3×3×3 k-mesh, bands at 2 k-points): 2.6 min on 32 vCPUs (AMD EPYC).", "Together these used 89 vCPU-minutes."]}}